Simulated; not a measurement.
{"series": "Wet etching by HF₂⁻, with 4 further water molecules: Si–SiH₃, with H or OH on the centre", "what_changes": "the number of OH groups on the centre", "about": "These values are gathered from the members' own records, and the series may have further members that aren't given here. A pair of members is compared in the methods that have both. The methods disagree on it if two put it in opposite orders, each by more than any stated margin, and it's otherwise too close to tell if one is within that margin. Signs are counted likewise. A percentage is null where the mean size is within the margin. Agreement between methods doesn't show that they're right.", "quantities": [{"quantity": "the free-energy barrier at 25 °C, in kJ/mol, as the largest rise from the separate reactants, their complex or an intermediate", "methods_and_checks": ["Each cluster is a free molecule, whose name gives the bond that breaks after a dash, or as atoms 1 and 2 of its SMILES, and one step's rate isn't a film's etch rate. The functionals' values are def2-TZVPD single points by PySCF 2.15.1, in SMD water unless another continuum is named, on B3LYP-D4's structures, which a learned potential proposed, and with B3LYP-D4's vibrations. Any CCSD(T) is Psi4 1.11's DLPNO, with MP2's correction to the basis limit and ωB97M-V's solvation. The separate reactants are the cluster alone, and the etchant with its waters, each at 1 mol/L but for water, which is pure. Every method's barrier is along the path whose top is the lowest found by ωB97M-V, though it may start from a minimum beside that path, and every method's highest free energy is on that same path, which needn't be the lowest by the other methods. These calculations missed their check against measurements. ωB97M-V's barriers are 13 kJ/mol (17%) off on average for molecules in water, and order 49 of 53 clearly different pairs rightly, but its differences are about as far off as the measured ones are large. Against films' etch rates it's 27 kJ/mol (30%) off for Si, Ge and their compounds, and 44 (54%) too low for metals' oxides. It orders only 24 of 35 clear pairs of films rightly, and wrongly makes nitride faster than silica in dilute HF, and Ge slower than Si in H₂O₂."], "members": [{"member": "SiH₃–SiH₃", "note": "Associative.", "ωB97M-V": 105.0, "PBE0-D3(BJ)": 104.1, "r²SCAN-D4": 98.2, "LC-ωPBE-D3(BJ)": 119.8, "CCSD(T)": 122.0, "ωB97M-V in C-PCM": 99.9}, {"member": "Si(OH)₃–SiH₃", "note": "Associative.", "ωB97M-V": 57.8, "PBE0-D3(BJ)": 57.0, "r²SCAN-D4": 52.4, "LC-ωPBE-D3(BJ)": 81.3, "ωB97M-V in C-PCM": 48.8}], "agreement": {"margin": 4.0, "all methods": {"on_each_member's_sign": {"agree": 2, "disagree": 0}, "on_each_pair's_order": {"agree": 1, "disagree": 0}}, "PBE0-D3(BJ) against ωB97M-V": {"on_each_member's_sign": {"agree": 2, "disagree": 0}, "on_each_pair's_order": {"agree": 1, "disagree": 0}, "mean_difference": -0.85, "mean_absolute_difference_as_percent_of_the_mean_size": 1.0, "mean_absolute_difference_in_changes_between_members_as_percent_of_their_mean_size": 0.2}, "r²SCAN-D4 against ωB97M-V": {"on_each_member's_sign": {"agree": 2, "disagree": 0}, "on_each_pair's_order": {"agree": 1, "disagree": 0}, "mean_difference": -6.1, "mean_absolute_difference_as_percent_of_the_mean_size": 7.5, "mean_absolute_difference_in_changes_between_members_as_percent_of_their_mean_size": 3.0}, "LC-ωPBE-D3(BJ) against ωB97M-V": {"on_each_member's_sign": {"agree": 2, "disagree": 0}, "on_each_pair's_order": {"agree": 1, "disagree": 0}, "mean_difference": 19.1, "mean_absolute_difference_as_percent_of_the_mean_size": 23.5, "mean_absolute_difference_in_changes_between_members_as_percent_of_their_mean_size": 18.4}, "ωB97M-V in C-PCM against ωB97M-V": {"on_each_member's_sign": {"agree": 2, "disagree": 0}, "on_each_pair's_order": {"agree": 1, "disagree": 0}, "mean_difference": -7.05, "mean_absolute_difference_as_percent_of_the_mean_size": 8.7, "mean_absolute_difference_in_changes_between_members_as_percent_of_their_mean_size": 8.3}}}, {"quantity": "the path's highest free energy above the separate reactants at 25 °C, in kJ/mol", "methods_and_checks": ["Each cluster is a free molecule, whose name gives the bond that breaks after a dash, or as atoms 1 and 2 of its SMILES, and one step's rate isn't a film's etch rate. The functionals' values are def2-TZVPD single points by PySCF 2.15.1, in SMD water unless another continuum is named, on B3LYP-D4's structures, which a learned potential proposed, and with B3LYP-D4's vibrations. Any CCSD(T) is Psi4 1.11's DLPNO, with MP2's correction to the basis limit and ωB97M-V's solvation. The separate reactants are the cluster alone, and the etchant with its waters, each at 1 mol/L but for water, which is pure. Every method's barrier is along the path whose top is the lowest found by ωB97M-V, though it may start from a minimum beside that path, and every method's highest free energy is on that same path, which needn't be the lowest by the other methods. These calculations missed their check against measurements. ωB97M-V's barriers are 13 kJ/mol (17%) off on average for molecules in water, and order 49 of 53 clearly different pairs rightly, but its differences are about as far off as the measured ones are large. Against films' etch rates it's 27 kJ/mol (30%) off for Si, Ge and their compounds, and 44 (54%) too low for metals' oxides. It orders only 24 of 35 clear pairs of films rightly, and wrongly makes nitride faster than silica in dilute HF, and Ge slower than Si in H₂O₂."], "members": [{"member": "SiH₃–SiH₃", "ωB97M-V": 105.0, "PBE0-D3(BJ)": 104.1, "r²SCAN-D4": 98.2, "LC-ωPBE-D3(BJ)": 119.8, "CCSD(T)": 122.0, "ωB97M-V in C-PCM": 99.9}, {"member": "Si(OH)₃–SiH₃", "ωB97M-V": 57.8, "PBE0-D3(BJ)": 57.0, "r²SCAN-D4": 52.4, "LC-ωPBE-D3(BJ)": 81.3, "ωB97M-V in C-PCM": 48.8}], "agreement": {"margin": 4.0, "all methods": {"on_each_member's_sign": {"agree": 2, "disagree": 0}, "on_each_pair's_order": {"agree": 1, "disagree": 0}}, "PBE0-D3(BJ) against ωB97M-V": {"on_each_member's_sign": {"agree": 2, "disagree": 0}, "on_each_pair's_order": {"agree": 1, "disagree": 0}, "mean_difference": -0.85, "mean_absolute_difference_as_percent_of_the_mean_size": 1.0, "mean_absolute_difference_in_changes_between_members_as_percent_of_their_mean_size": 0.2}, "r²SCAN-D4 against ωB97M-V": {"on_each_member's_sign": {"agree": 2, "disagree": 0}, "on_each_pair's_order": {"agree": 1, "disagree": 0}, "mean_difference": -6.1, "mean_absolute_difference_as_percent_of_the_mean_size": 7.5, "mean_absolute_difference_in_changes_between_members_as_percent_of_their_mean_size": 3.0}, "LC-ωPBE-D3(BJ) against ωB97M-V": {"on_each_member's_sign": {"agree": 2, "disagree": 0}, "on_each_pair's_order": {"agree": 1, "disagree": 0}, "mean_difference": 19.1, "mean_absolute_difference_as_percent_of_the_mean_size": 23.5, "mean_absolute_difference_in_changes_between_members_as_percent_of_their_mean_size": 18.4}, "ωB97M-V in C-PCM against ωB97M-V": {"on_each_member's_sign": {"agree": 2, "disagree": 0}, "on_each_pair's_order": {"agree": 1, "disagree": 0}, "mean_difference": -7.05, "mean_absolute_difference_as_percent_of_the_mean_size": 8.7, "mean_absolute_difference_in_changes_between_members_as_percent_of_their_mean_size": 8.3}}}]}